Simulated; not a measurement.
{"formula": "Sn6PoSe5", "space_group": "C2/m", "property": "Bader charges", "method": {"name": "r²SCAN+rVV10, with Bader's analysis of the density", "program": "our DFT code", "known_error": "In our tests on over 100 crystals, our DFT code's and VASP's mean charges of an element differed by 0.01 e in the median, and by about 0.3 e at most, in perchlorates, where our DFT code's match a calculation with all the electrons."}, "notes": ["A Bader charge is not an oxidation state: in a salt it's usually smaller, and in an alloy it also counts how the atoms share the space.", "Our own script averages the atoms' charges, and gives any maximum of the density on a bond between two like atoms of a non-metal or metalloid to those atoms.", "Electrons between the atoms, as in an electride, count as an atom's unless the density has a maximum there.", "The values leave out spin–orbit coupling.", "The remaining notes are on the crystal's structure and ground state.", "Nearly all the compounds of Po from which the hull is built are copies of like elements' compounds, so a missing competing phase is likelier than usual.", "The ground state's two gaps alone don't show whether spin–orbit coupling has inverted the bands."], "caution": "The crystal's structure or ground state is in some doubt; see the notes after the results.", "structure": {"cell": {"a": 7.416, "b": 12.921, "c": 7.435, "beta": 109.72}, "sites": [["Sn", "4i", 0.2593, 0, 0.738], ["Sn", "8j", 0.2399, 0.3257, 0.7446], ["Po", "2a", 0, 0, 0], ["Se", "2d", 0, 0.5, 0.5], ["Se", "4g", 0, 0.3304, 0], ["Se", "4h", 0, 0.1593, 0.5]], "relaxed_in": "r²SCAN+rVV10", "starting_structure": "a guess, made by putting other elements into another crystal's structure, with its cell estimated from like compounds, by learned potentials and a fit to DFT's volumes"}, "values": {"mean_charges_e": {"Sn": 0.85, "Po": -0.54, "Se": -0.91}, "mean_basin_volumes_Å3": {"Sn": 24.3, "Po": 37.5, "Se": 30.4}}, "ground_state": {"method": "r²SCAN+rVV10", "program": "our DFT code", "energy_above_hull_meV_per_atom": 55, "magnetic_order": "none"}, "notes_on_the_results": {"notes": ["The remaining notes are on the crystal's structure and ground state.", "The ground state's bands, in r²SCAN+rVV10, touch or overlap only slightly, and that functional can close a real gap."]}, "run_times": {"this_property": ["Our DFT code, r²SCAN+rVV10 single point with Bader charges (12 atoms, 5×5×5 k-mesh): 33 s on 16 vCPUs (Intel Xeon)."]}}